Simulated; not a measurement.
{"formula": "YAtBr2", "space_group": "C2/m", "property": "Bader charges", "method": {"name": "r²SCAN+rVV10, with Bader's analysis of the density", "program": "our DFT code", "known_error": "In our tests on over 100 crystals, our DFT code's and VASP's mean charges of an element differed by 0.01 e in the median, and by about 0.3 e at most, in perchlorates, where our DFT code's match a calculation with all the electrons."}, "notes": ["A Bader charge is not an oxidation state: in a salt it's usually smaller, and in an alloy it also counts how the atoms share the space.", "Our own script averages the atoms' charges, and gives any maximum of the density on a bond between two like atoms of a non-metal or metalloid to those atoms.", "The values leave out spin–orbit coupling.", "The remaining notes are on the crystal's structure and ground state.", "Nearly all the compounds of At from which the hull is built are copies of like elements' compounds, so a missing competing phase is likelier than usual.", "Spin–orbit coupling, left out unless a result names it, is strong in At. In our r²SCAN tests it raised four astatides' formation energies by 0.2 eV per At atom, lowered KAtF₄'s by as much, and narrowed the astatides' gaps by up to 0.9 eV.", "The gap of a halide in r²SCAN+rVV10 is typically 25 to 35% too narrow, by our tests.", "With spin–orbit coupling a gap in r²SCAN+rVV10 is usually too narrow, so it needn't be nearer the real one than the gap without."], "values": {"mean_charges_e": {"Y": 2.03, "At": -0.6, "Br": -0.71}, "mean_basin_volumes_Å3": {"Y": 15.3, "At": 55.7, "Br": 40.5}}, "structure": {"cell": {"a": 7.04, "b": 13.097, "c": 6.859, "beta": 103.57}, "sites": [["Y", "4g", 0, 0.1683, 0], ["At", "4i", 0.2311, 0, 0.2778], ["Br", "8j", 0.2702, 0.1828, 0.7612]], "relaxed_in": "r²SCAN+rVV10", "starting_structure": "a guess, made by putting other elements into another crystal's structure, with its cell estimated from like compounds, by learned potentials and a fit to DFT's volumes"}, "ground_state": {"method": "r²SCAN+rVV10", "program": "our DFT code", "energy_above_hull_meV_per_atom": 5, "magnetic_order": "none"}, "run_times": {"this_property": ["Our DFT code, r²SCAN+rVV10 single point with Bader charges (8 atoms, 135 k-points): 40 s on 4 vCPUs (Intel Xeon)."]}}